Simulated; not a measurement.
{"property": "segregation of a dopant, solute or vacancy to a planar fault", "host": "InAs", "host_structure": "zinc-blende", "fault": "antiphase boundary on (1 1 0)", "guest": "Sb on a site of As, neutral", "series": ["Guests on sites of As at the antiphase boundary on (1 1 0) in zinc-blende InAs"], "definition": "A segregation energy is that of the cell with the guest at a site, less that with it at the reference, 7.6 Å from the fault's middle. A negative one means that the fault binds the guest. The two elements change places across the boundary, so that as built like atoms bond, as many of each. As the clean fault relaxed, its two sides moved 0.6 Å sideways from the ideal structure's. The record is for this charge alone, which needn't be the stable one.", "method": "r²SCAN, with plane waves and PAW, in a fixed periodic cell of 128 sites, in which the faults lie 17 Å apart and the guest 10.6 Å from its images. The learned potential PET-MAD, which knows no charge, relaxed 16 starts, with the guest or its neighbours pushed off each site. r²SCAN relaxed every atom, from each ideal site, shaken and without symmetry. The plane waves faded out smoothly about a cutoff of 390 eV, with Gaussian smearing of 0.01 eV, and energies are taken to zero width. The k-mesh was 2×2×1, shifted off Γ. The DFT code's search for lower electronic states ran on each final structure, and included magnetic ones. HSE06 and PBEsol repeated the main sites as single points on r²SCAN's structures, at 300 and 300 eV. The structures were scaled by 0.996 for PBEsol, which brings the pure host to that functional's own volume. There is no spin–orbit coupling, and no vibration or temperature. Neighbours are listed out to 3.23 Å, or to 1.22 times the nearest one's distance if that is more.", "known_errors": "No segregation energy has been checked against a measurement. Wider or longer cells moved ten guests' energies by 0.003 eV (3%) on average, and at most by 0.019. A search with about three times the starts, and harder shakes, changed one of 32 cases drawn at random by over 0.01 eV: an interstitial H, by 0.08. None of those guests had a lone pair.", "doubts": ["Some of these results are doubtful; see the notes after them."], "segregation_energy_on_the_site_nearest_the_fault's_middle_eV": {"r2SCAN": -0.199, "HSE06": -0.183, "PBEsol": -0.159}, "agreement": "The methods agree on the sign. They span 0.04, or 22% of their mean size.", "sites": [{"height_ang": -1.09, "segregation_energy_eV": {"r2SCAN": -0.199, "HSE06": -0.183, "PBEsol": -0.159}, "r2SCAN": {"without_the_guest": {"neighbours_ang": "1 As at 2.455, 2 In at 2.674, 1 In at 2.696", "bader_charge_e": -0.57}, "neighbours_ang": "1 As at 2.617, 2 In at 2.815, 1 In at 2.833", "move_off_the_site_ang": 0.01, "bader_charge_e": -0.26, "gap_on_a_mesh_that_misses_the_band_edges_eV": 1.32}}, {"height_ang": -3.3, "segregation_energy_eV": {"r2SCAN": 0.035, "HSE06": 0.036, "PBEsol": 0.03}, "r2SCAN": {"without_the_guest": {"neighbours_ang": "1 In at 2.636, 3 In at 2.642", "bader_charge_e": -0.85}, "neighbours_ang": "3 In at 2.780, 1 In at 2.785", "move_off_the_site_ang": 0.01, "bader_charge_e": -0.58, "gap_on_a_mesh_that_misses_the_band_edges_eV": 1.31}}, {"height_ang": -5.38, "segregation_energy_eV": {"r2SCAN": -0.027}, "r2SCAN": {"without_the_guest": {"neighbours_ang": "2 In at 2.645, 1 In at 2.651, 1 In at 2.658", "bader_charge_e": -0.84}, "neighbours_ang": "2 In at 2.784, 1 In at 2.792, 1 In at 2.798", "move_off_the_site_ang": 0.02, "bader_charge_e": -0.57, "gap_on_a_mesh_that_misses_the_band_edges_eV": 1.33}}, {"height_ang": -7.61, "role": "the reference", "stands_at_eV": 0.0, "r2SCAN": {"without_the_guest": {"neighbours_ang": "1 In at 2.640, 3 In at 2.647", "bader_charge_e": -0.84}, "neighbours_ang": "3 In at 2.782, 1 In at 2.788", "move_off_the_site_ang": 0.01, "bader_charge_e": -0.57, "gap_on_a_mesh_that_misses_the_band_edges_eV": 1.33}}], "relaxation_volume_at_the_reference_from_the_cell's_pressure_r2SCAN_ang3": 11.9, "clean_fault_r2SCAN": {"energy_mJ_per_m2": 436, "expansion_along_the_normal_ang": 0.04, "volume_for_each_site_ang3": 28.57}, "perfect_crystal_r2SCAN": {"space_group": "F-43m (216)", "unstrained_cell_to_which_the_indices_refer": {"a_ang": 6.109, "b_ang": 6.109, "c_ang": 6.109, "alpha": 90.0, "beta": 90.0, "gamma": 90.0}, "bulk_modulus_at_fixed_shape_and_sites_GPa": 57, "unstrained_gap_eV": 0.09}, "structures_r2SCAN": {"about": "The atoms are those nearest the guest, in Å from it, with z along the fault's normal.", "cell_ang": [[8.64, -6.109, 0.0], [8.64, 6.109, 0.0], [0.0, 0.0, 34.639]], "at_a_height_of_-1.09_ang": ["Sb 0.000 0.000 0.000", "As -0.001 1.209 2.321", "In -2.281 -1.650 0.034", "In 2.281 -1.649 0.035", "In 0.000 1.736 -2.239", "In 2.171 2.739 2.158", "In -2.172 2.739 2.159", "As 2.174 -2.959 -2.251", "As -2.174 -2.959 -2.251", "As 0.001 0.110 -4.333", "As 4.358 0.012 -0.004", "As -4.358 0.012 -0.004", "In 0.001 -0.505 4.370", "As -2.179 3.210 -2.242", "As 2.179 3.210 -2.243", "In 2.189 -3.418 2.144", "In -2.189 -3.418 2.144"], "at_the_reference": ["Sb 0.000 0.000 0.000", "In 0.000 1.607 2.268", "In 2.266 -1.613 0.083", "In -2.266 -1.613 0.083", "In 0.000 1.603 -2.281", "As -2.176 3.082 -2.111", "As 2.176 3.083 -2.111", "As 2.181 -3.084 -2.109", "As -2.181 -3.084 -2.109", "As 4.349 -0.002 0.005", "As -4.349 -0.002 0.005", "As 0.000 0.020 4.364", "As 0.000 -0.001 -4.378", "As -2.180 3.086 2.269", "As 2.179 3.085 2.269", "As 2.180 -3.087 2.274", "As -2.181 -3.087 2.273"]}, "notes_on_the_results": {"doubts": ["The two farthest sites differ by 0.027 eV, or 14% of the largest energy near the fault, so the reference is that uncertain."]}, "run_times": ["r²SCAN relaxation of the perfect crystal, in the DFT code (2 atoms): 10 s on 8 vCPUs (AMD EPYC).", "a search of a boundary's structures on the learned potential PET-MAD (32 atoms): 30 s on 16 vCPUs (AMD EPYC).", "r²SCAN relaxation of a fault, with single points of it and of the perfect crystal, in the DFT code (32 atoms): 606 s on 16 vCPUs (AMD EPYC 9755).", "a search of a guest's sites and forms on the learned potential PET-MAD (128 atoms): 55 s on 16 vCPUs (AMD EPYC).", "r²SCAN runs of the wide cell without a guest, in the DFT code, 2 runs (128 atoms): 44 to 507 s each on 16 vCPUs (Intel Xeon).", "r²SCAN relaxation and single point of a guest at one site, in the DFT code, 4 runs (128 atoms): 260 to 1,210 s each on 16 vCPUs (AMD EPYC, Intel Xeon).", "HSE06 single points on r²SCAN's structures, in the DFT code (128 atoms): 2,838 s on 32 vCPUs (Intel Xeon).", "PBEsol search for the perfect crystal's volume, in the DFT code (2 atoms): 4 s on 8 vCPUs (AMD EPYC).", "PBEsol single points on r²SCAN's structures, in the DFT code, 3 runs (128 atoms): 126 to 191 s each on 16 vCPUs (AMD EPYC 9755, Intel Xeon 6975P-C)."]}